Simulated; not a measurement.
{"formula": "Sc5SiO5", "space_group": "C2/m", "property": "orbital make-up of the electronic states", "method": {"name": "r²SCAN, with Löwdin's projections of the states", "program": "our DFT code", "known_error": "In our tests on 61 crystals, our DFT code and VASP agreed within 0.05 eV on a centre and 1 point on a share nine times in ten, but another choice of orbitals often changes a share by 10 to 60% of itself, and typically moves a centre by 0.1 eV, or by 0.3 for an early metal's d and 0.7 for a metal's p."}, "notes": ["Our DFT code projects the states on free atoms' orbitals, made orthogonal by Löwdin's method, and our own script averages over energy, so counts and shares are approximate.", "A shell's centre is the mean energy of the middle 80% of its filled states, over all its element's atoms, and its marks are the means around their 10% and 90% points. Its count includes its share of the bonds, so a formally empty shell has one too.", "What a shell has below the lowest energy that is counted, as in the 2s bands of N, O and F, is left out, so its count can be short.", "Energies are from the Fermi level, and states are counted down to −12 eV. A shell may have gaps between its marks, so its centre is a mean and needn't be a level. Weight in a distant band can pull a mark far out, and the centre too.", "Densities of states are of both spins, and are converged to about 5%, except beside narrow peaks and in dips. Those at the Fermi level are averaged over about 0.1 eV, so beside a steep edge they take in its tail.", "The rest of the states lies in shells that aren't named, such as most elements' outer s, or in no orbital, as between the atoms. Most metals' empty p shells aren't projected on, so their neighbours' counts and shares take in part of that weight.", "The d shell of Sc is wide enough to take in part of the neighbours' states, so its weight in the filled states and at the Fermi level can be too high."], "caution": "The crystal's structure or ground state is in some doubt; see the notes after the results.", "structure": {"cell": {"a": 11.006, "b": 4.728, "c": 6.757, "beta": 116.22}, "sites": [["Sc", "2a", 0, 0, 0], ["Sc", "4i", 0.2799, 0, 0.6656], ["Sc", "4i", 0.3526, 0, 0.2025], ["Si", "2b", 0, 0.5, 0], ["O", "2d", 0, 0.5, 0.5], ["O", "4i", 0.1721, 0, 0.8433], ["O", "4i", 0.2025, 0, 0.3225]], "relaxed_in": "r²SCAN", "starting_structure": "a guess, made by putting other elements into a known structure and scaling its cell"}, "values": {"filled_shells": {"Sc 3d": {"electrons_per_atom": 1.5, "centre_eV": -4.2, "lower_mark_eV": -6.8, "upper_mark_eV": -0.8}, "Si 3p": {"electrons_per_atom": 3.3, "centre_eV": -2.42, "lower_mark_eV": -4.7, "upper_mark_eV": -1.6}, "O 2p": {"electrons_per_atom": 5.0, "centre_eV": -5.46, "lower_mark_eV": -6.5, "upper_mark_eV": -4.1}}, "states_at_the_fermi_level_per_eV_per_atom": 0.18, "mean_states_per_eV_per_atom_in_ranges_from_the_fermi_level": {"−1.5 to 0 eV": 0.081, "−0.3 to 0 eV": 0.17, "0 to 0.3 eV": 0.19, "0 to 1.5 eV": 0.41}, "shares_at_the_fermi_level_percent": {"Sc 3d": 88, "O 2p": 5, "Si 3p": 3, "the rest": 4}, "states_at_the_fermi_level_per_eV_per_atom_of_its_element": {"Sc 3d": 0.35, "Si 3p": 0.063, "O 2p": 0.02}}, "ground_state": {"method": "r²SCAN", "program": "our DFT code", "energy_above_hull_meV_per_atom": 429, "magnetic_order": "none"}, "notes_on_the_results": {"notes": ["Within 1.5 eV of the Fermi level the density of states, per eV and atom and averaged over about 0.1 eV, is highest (0.72) at +1.25 eV. Within 1.5 eV of the Fermi level it is lowest (0.010) at −0.95 eV.", "The remaining notes are on the crystal's structure and ground state.", "The crystal's relaxation moved far from the starting structure."]}, "run_times": {"this_property": ["Our DFT code, r²SCAN single point with density of states (11 atoms, 384 k-points, 2,816-point k-mesh for the density of states): 23 s on 16 vCPUs (AMD EPYC)."]}}